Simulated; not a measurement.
{"material": "R-3m Sr₃P₂O₈(01-12) on P4₂/nmc ZrO₂(100)", "family": "junctions of semiconductors and insulators", "design": {"substrate": "ZrO2 P4_2/nmc", "film": "Sr3P2O8", "fit": 1}, "method": "One abrupt interface between two stoichiometric slabs in vacuum, at 0 K, with the film strained to the substrate. Indices are on the axes of each space group's standard setting. Each crystal was relaxed beforehand in r²SCAN+rVV10 in VASP. The learned potential PET-MAD ranked its faces and endings, and with D3 chose the arrangement, and but for magnetic metals and some other magnets set the film's thinning and inner displacements and each slab's far face, which DFT holds as they are. r²SCAN+rVV10 in our DFT code (PAW, 480 eV, dipole correction) relaxed up to 6 Å on each side of the interface, and the same atoms of each slab alone, for up to three pairs of endings. The values are those of the pair with the highest work of separation less the cost of its two cuts, which is the potential's less what the bare slabs gain in DFT. Band edges are those of the unstrained bulk crystals in HSE06, plus any spin–orbit shift from r²SCAN in VASP, lined up by the atoms' potentials in each slab's middle, and followed to the interface along any field there.", "check_against_measurements": {"summary": "The valence offsets were compared with published measurements on 103 pairs, whatever face was measured, and the conduction offsets on 40, many of them derived from measured gaps. They were 0.91 and 0.93 eV off (root mean square). Half of the valence offsets were within 0.38 eV, but 19 missed by over 1 eV, and the worst by 3.9 eV. Sorted afterwards, those with a face that is said to be made neutral by a partly filled plane, or with a warning of a field, did no better than predicting no change, and those with a gap of over 6 eV were about 1.2 eV off. The work and the dipole are unchecked. About a fifth of the library was added after this comparison: most of its magnets, ordered alloys and semimetals, every crystal of over 24 atoms, and those with Pr, Nd or a noble gas.", "properties": {"valence offset": {"bar": "missed, with a mean error in a change of 0.92 eV, against a bar of 0.35 and 1.76 for predicting no change", "least_change_taken_as_resolved": "0.95 eV"}, "conduction offset": {"bar": "missed, with a mean error in a change of 0.70 eV, against a bar of 0.35 and 1.42 for predicting no change", "least_change_taken_as_resolved": "0.95 eV"}}}, "known_limit": "Our DFT code often warns that a k-mesh, which is shifted off Γ, lacks the crystal's symmetry. For 107 bulk crystals with that warning, the HSE06 gaps were within 0.1 eV of VASP's. Its effect on the slabs is untested.", "warnings": ["Nothing tests how far the two crystals would react in time, or whether this interface could be grown. Other faces, endings or oxygen contents can give very different values."], "substrate": {"formula": "ZrO2", "space_group": "P4_2/nmc", "lattice_lengths_A": [3.596, 3.596, 5.201], "face": "(100)", "cells_in_the_ending": 1, "outer_planes_before_relaxing": "ZrO₂, ZrO₂ at 1.8 Å", "on_the_relaxed_bare_face": "each element's outermost atom lies at a depth of 0.0 Å for O and 0.3 Å for Zr", "hse06_gap_eV": 5.69, "r2scan_rvv10_gap_without_spin_orbit_coupling_eV": 4.58, "spin_orbit_coupling_included": true, "bare_ionisation_energy_eV": 7.11, "bare_electron_affinity_eV": 1.42}, "film": {"formula": "Sr3P2O8", "space_group": "R-3m", "lattice_lengths_A": [5.363, 5.363, 19.742], "face": "(01-12)", "cells_in_the_ending": 1, "outer_planes_before_relaxing": "SrO, O at 0.4 Å, P at 1.1 Å, SrO₄ at 1.9 Å", "on_the_relaxed_bare_face": "each element's outermost atom lies at a depth of 0.0 Å for O, 0.4 Å for Sr and 1.1 Å for P", "note": "The lattice lengths are the unstrained crystal's, and the bare levels the strained film's.", "hse06_gap_eV": 7.53, "r2scan_rvv10_gap_without_spin_orbit_coupling_eV": 6.48, "spin_orbit_coupling_included": true, "bare_ionisation_energy_eV": 6.95, "bare_electron_affinity_eV": -0.59}, "fit": "1 cell of Sr₃P₂O₈(01-12) on 2 of ZrO₂(100), with [2-1-10] along [001], in 37.4 Å² and 131 atoms; the film is strained by −1.1% and −3.0% in the plane and +1.7% along its normal", "values": {"valence_offset_eV": -0.8, "conduction_offset_eV": 1.04, "work_of_separation_J_per_m2": 1.76, "shortest_distance_across_A": 2.17, "interface_dipole_eV": -0.97, "alignment": "straddling (type I), with the lower conduction edge in ZrO₂ and the higher valence edge in ZrO₂"}, "standard_errors": {}, "definitions": {"valence_offset_eV": "The film's valence edge less the substrate's.", "conduction_offset_eV": "The film's conduction edge less the substrate's.", "work_of_separation_J_per_m2": "The energy to part the interface into two relaxed slabs, with the film still strained.", "shortest_distance_across_A": "The shortest distance between an atom of the substrate and one of the film.", "interface_dipole_eV": "How far joining raises the film's levels against the substrate's, from where a common vacuum level puts them."}, "search": ["the learned potential PET-MAD, with D3's dispersion, relaxed 32 placings, and has a work of separation of 1.82 J/m² for this one", "ZrO₂ ends, before relaxing and in one cell of its face, in ZrO₂, ZrO₂ at 1.8 Å", "Sr₃P₂O₈ ends, before relaxing and in one cell of its face, in SrO, O at 0.4 Å, P at 1.1 Å, SrO₄ at 1.9 Å"], "other_endings": [], "bonding": "shortest distance across 2.17 Å (O–Zr, the film's atom first); contacts within 1.17 times their covalent radii and 0.7 Å of both atoms' shortest: O–Zr 5.3 per nm² at 2.17–2.23 Å, Sr–O 8.0 per nm² at 2.52–2.63 Å", "structure": {"cell_A": [[0.0, 5.201, 0.0], [-7.192, 0.0, 0.0], [0.0, 0.0, 56.0]], "symbols": "Zr O O Zr O O Zr O O Zr O O Zr O O Zr O O Zr O O Zr O O Zr O O Zr O O Zr O O Zr O O Zr O O Zr O O Zr O O Zr O O Zr O O Zr O O Zr O O Zr O O Zr O O Zr O O O Sr O P O O Sr O O P O Sr O O Sr O P O O Sr O O P O Sr O O Sr O P O O Sr O O P O Sr O O Sr O P O O Sr O O P O Sr O O Sr O P O O Sr O O P O Sr O", "substrate_atoms": 66, "positions_from_the_learned_potential_A": [[-3.6, 2.11, 7.91], [-1.8, 0.98, 7.57], [-1.8, 3.43, 7.63], [-1.8, 4.76, 9.18], [-3.59, 0.75, 9.43], [-3.6, 3.39, 9.46], [-3.59, 2.55, 11.4], [-1.8, 1.6, 11.39], [-1.8, 4.19, 11.24], [-1.8, 0.0, 13.08], [-3.6, 1.04, 13.08], [-3.6, 3.64, 13.08], [-3.6, 2.6, 14.88], [-1.8, 1.56, 14.88], [-1.8, 4.16, 14.88], [-1.8, 0.0, 16.68], [-3.6, 1.04, 16.68], [-3.6, 3.64, 16.68], [-3.6, 2.6, 18.48], [-1.8, 1.56, 18.48], [-1.8, 4.16, 18.48], [-1.8, 0.0, 20.27], [-3.6, 1.04, 20.27], [-3.6, 3.64, 20.27], [-3.64, 2.53, 21.98], [-1.81, 1.68, 21.9], [-1.64, 4.26, 22.11], [-1.82, 4.98, 24.07], [-3.53, 0.99, 23.83], [-3.54, 3.61, 23.71], [-3.67, 2.47, 25.38], [-1.91, 1.2, 25.85], [-1.87, 3.75, 25.77], [-0.0, 2.11, 7.91], [-5.39, 0.98, 7.57], [-5.39, 3.43, 7.63], [-5.39, 4.76, 9.18], [-7.19, 0.75, 9.43], [-0.0, 3.39, 9.46], [-7.19, 2.55, 11.4], [-5.39, 1.6, 11.39], [-5.4, 4.19, 11.24], [-5.39, 0.0, 13.08], [0.0, 1.04, 13.08], [0.0, 3.64, 13.08], [0.0, 2.6, 14.88], [-5.39, 1.56, 14.88], [-5.39, 4.16, 14.88], [-5.39, 0.0, 16.68], [0.0, 1.04, 16.68], [0.0, 3.64, 16.68], [0.0, 2.6, 18.48], [-5.39, 1.56, 18.48], [-5.39, 4.16, 18.48], [-5.39, 0.0, 20.27], [0.0, 1.04, 20.27], [0.0, 3.64, 20.27], [-0.02, 2.62, 22.05], [-5.43, 1.54, 22.1], [-5.45, 4.16, 22.07], [-5.41, 5.12, 23.98], [-0.16, 0.98, 23.91], [-7.13, 3.59, 24.02], [-0.2, 2.32, 25.6], [-5.49, 1.53, 25.4], [-4.9, 4.18, 25.71], [-3.59, 2.38, 48.43], [-4.25, 4.99, 47.96], [-1.09, 2.38, 47.78], [-2.53, 2.39, 47.31], [-5.69, 3.67, 46.46], [-5.69, 1.1, 46.46], [-0.62, 4.99, 46.3], [-2.77, 1.13, 46.4], [-2.77, 3.65, 46.4], [-5.88, 2.39, 45.64], [-0.08, 2.39, 44.98], [-4.28, 4.99, 44.62], [-4.8, 2.39, 44.51], [-1.73, 4.98, 44.04], [-2.26, 2.39, 43.93], [-6.45, 5.0, 43.56], [-0.65, 4.99, 42.93], [-3.76, 1.03, 42.23], [-3.75, 3.73, 42.22], [-5.89, 2.38, 42.14], [-0.82, 3.74, 42.05], [-0.84, 1.04, 42.05], [-3.94, 4.98, 41.35], [-5.34, 4.99, 40.72], [-2.33, 2.38, 40.39], [-2.87, 4.97, 40.23], [-6.96, 2.39, 39.77], [-0.3, 4.98, 39.61], [-4.49, 2.38, 39.28], [-5.88, 2.39, 38.65], [-1.81, 3.63, 37.95], [-1.8, 1.13, 37.95], [-3.93, 4.98, 37.86], [-6.06, 1.14, 37.77], [-6.08, 3.64, 37.78], [-1.99, 2.38, 37.07], [-3.38, 2.39, 36.45], [-0.38, 4.98, 36.11], [-0.91, 2.37, 35.96], [-5.0, 4.99, 35.49], [-5.54, 2.38, 35.34], [-2.53, 4.98, 35.0], [-3.93, 4.99, 34.38], [-7.04, 1.03, 33.67], [-7.03, 3.73, 33.67], [-1.98, 2.38, 33.58], [-4.1, 3.74, 33.5], [-4.12, 1.04, 33.5], [-0.02, 4.98, 32.8], [-1.4, 4.98, 32.14], [-5.59, 2.38, 31.83], [-6.12, 4.98, 31.7], [-3.03, 2.38, 31.22], [-3.58, 4.98, 31.03], [-0.55, 2.41, 30.7], [-1.96, 2.38, 30.09], [-5.13, 3.64, 29.33], [-5.21, 1.14, 29.33], [-0.07, 4.94, 29.48], [-2.13, 1.09, 29.29], [-2.16, 3.65, 29.27], [-5.27, 2.39, 28.45], [-6.64, 2.46, 27.69], [-3.36, 4.99, 27.54], [-4.05, 2.33, 27.51]], "relaxed_positions_A": [[-3.6, 2.11, 7.91], [-1.8, 0.98, 7.57], [-1.8, 3.43, 7.63], [-1.8, 4.76, 9.18], [-3.59, 0.75, 9.43], [-3.6, 3.39, 9.46], [-3.59, 2.55, 11.4], [-1.8, 1.6, 11.39], [-1.8, 4.19, 11.24], [-1.8, 0.0, 13.08], [-3.6, 1.04, 13.08], [-3.6, 3.64, 13.08], [-3.6, 2.6, 14.88], [-1.8, 1.56, 14.88], [-1.8, 4.16, 14.88], [-1.8, 0.0, 16.68], [-3.6, 1.04, 16.68], [-3.6, 3.64, 16.68], [-3.6, 2.6, 18.48], [-1.8, 1.56, 18.48], [-1.8, 4.16, 18.48], [-1.8, 0.0, 20.27], [-3.6, 1.04, 20.27], [-3.6, 3.64, 20.27], [-3.63, 2.53, 21.98], [-1.81, 1.66, 21.92], [-1.66, 4.24, 22.12], [-1.82, 4.98, 24.06], [-3.53, 0.99, 23.83], [-3.56, 3.62, 23.72], [-3.66, 2.46, 25.38], [-1.9, 1.19, 25.85], [-1.88, 3.75, 25.76], [-0.0, 2.11, 7.91], [-5.39, 0.98, 7.57], [-5.39, 3.43, 7.63], [-5.39, 4.76, 9.18], [-7.19, 0.75, 9.43], [-0.0, 3.39, 9.46], [-7.19, 2.55, 11.4], [-5.39, 1.6, 11.39], [-5.4, 4.19, 11.24], [-5.39, 0.0, 13.08], [0.0, 1.04, 13.08], [0.0, 3.64, 13.08], [0.0, 2.6, 14.88], [-5.39, 1.56, 14.88], [-5.39, 4.16, 14.88], [-5.39, 0.0, 16.68], [0.0, 1.04, 16.68], [0.0, 3.64, 16.68], [0.0, 2.6, 18.48], [-5.39, 1.56, 18.48], [-5.39, 4.16, 18.48], [-5.39, 0.0, 20.27], [0.0, 1.04, 20.27], [0.0, 3.64, 20.27], [-0.02, 2.62, 22.05], [-5.42, 1.54, 22.1], [-5.46, 4.16, 22.08], [-5.4, 5.11, 23.99], [-0.16, 0.99, 23.9], [-7.13, 3.6, 24.03], [-0.19, 2.32, 25.6], [-5.49, 1.52, 25.4], [-4.92, 4.17, 25.73], [-3.58, 2.38, 48.43], [-4.24, 4.98, 47.96], [-1.08, 2.37, 47.78], [-2.52, 2.38, 47.31], [-5.68, 3.66, 46.45], [-5.68, 1.09, 46.45], [-0.61, 4.98, 46.3], [-2.76, 1.12, 46.39], [-2.76, 3.64, 46.4], [-5.87, 2.38, 45.63], [-0.07, 2.38, 44.98], [-4.27, 4.98, 44.62], [-4.8, 2.38, 44.5], [-1.72, 4.97, 44.04], [-2.25, 2.38, 43.93], [-6.44, 4.99, 43.56], [-0.64, 4.98, 42.93], [-3.75, 1.02, 42.22], [-3.74, 3.72, 42.22], [-5.88, 2.37, 42.13], [-0.81, 3.73, 42.05], [-0.83, 1.03, 42.05], [-3.93, 4.97, 41.34], [-5.33, 4.99, 40.72], [-2.32, 2.37, 40.38], [-2.86, 4.96, 40.23], [-6.95, 2.38, 39.76], [-0.29, 4.97, 39.61], [-4.48, 2.37, 39.28], [-5.87, 2.38, 38.65], [-1.8, 3.62, 37.95], [-1.79, 1.12, 37.94], [-3.92, 4.97, 37.86], [-6.05, 1.13, 37.77], [-6.07, 3.63, 37.77], [-1.98, 2.37, 37.07], [-3.37, 2.38, 36.45], [-0.37, 4.98, 36.11], [-0.9, 2.36, 35.95], [-4.99, 4.98, 35.49], [-5.53, 2.37, 35.34], [-2.52, 4.97, 35.0], [-3.92, 4.98, 34.37], [-7.03, 1.02, 33.67], [-7.02, 3.72, 33.67], [-1.97, 2.37, 33.58], [-4.09, 3.73, 33.5], [-4.11, 1.03, 33.5], [-0.01, 4.97, 32.8], [-1.39, 4.97, 32.14], [-5.59, 2.37, 31.82], [-6.11, 4.97, 31.69], [-3.03, 2.37, 31.22], [-3.57, 4.97, 31.03], [-0.54, 2.4, 30.71], [-1.95, 2.37, 30.1], [-5.12, 3.64, 29.33], [-5.21, 1.14, 29.35], [-0.05, 4.93, 29.47], [-2.13, 1.07, 29.3], [-2.15, 3.64, 29.27], [-5.26, 2.38, 28.45], [-6.63, 2.45, 27.7], [-3.35, 4.98, 27.53], [-4.04, 2.31, 27.51]], "largest_force_eV_per_A": 0.02}, "run_times": ["structure search with the learned potential PET-MAD and D3 (131 atoms): 327 s on 16 vCPUs (AMD EPYC).", "r²SCAN+rVV10 potentials and edges of a bulk crystal in our DFT code, 2 runs (6 to 13 atoms): 4 to 6 s each on 16 vCPUs (AMD EPYC).", "HSE06 band edges of a bulk crystal in our DFT code, 2 runs (6 to 13 atoms): 6 to 11 s each on 16 vCPUs (AMD EPYC).", "r²SCAN+rVV10 relaxation of a slab in our DFT code, 3 runs (65 to 131 atoms): 79 to 425 s each on 16 vCPUs (Intel Xeon).", "r²SCAN+rVV10 single point of a slab in our DFT code, 3 runs (65 to 131 atoms): 37 to 162 s each on 16 vCPUs (Intel Xeon)."]}